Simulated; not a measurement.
{"series": "Adsorption of single atoms on GaN(0001), with three F for every four top Ga atoms", "what_changes": "the element", "about": "These values are gathered from the members' own records, and the series may have further members that aren't given here. A pair of members is compared in the methods that have both. The methods disagree on it if two put it in opposite orders, each by more than any stated margin, and it's otherwise too close to tell if one is within that margin. Signs are counted likewise. A percentage is null where the mean size is within the margin. Agreement between methods doesn't show that they're right.", "quantities": [{"quantity": "adsorption energy, in eV", "methods_and_checks": ["Plane-wave PAW DFT, with one adsorbate in a periodic slab's cell. A learned potential proposed the poses, r²SCAN+rVV10 relaxed the best, and the other functionals took its lowest structure, which they relaxed again on metals and left as it was elsewhere, so another form may be lower in them. Each value is for the lowest structure found in which the adsorbate stays whole, counted from the clean slab and the free adsorbate, and is negative for binding. A member that reacted in every start, or in effect in its lowest structure, is missing. Reactions weren't searched for and no barrier was calculated, so a member with no remark on a lower product may be only metastable too. Members can also differ in their cell, as each one's coverage shows, and unlike surfaces in their slab's thickness and in how fully they're ended."], "members": [{"member": "H", "note": "1.0 per nm²; H bonded to the surface's N at 1.03 Å, with 1 Ga–N bond of the slab opened; its class is unchecked against measurements; its own record has a doubt", "r²SCAN+rVV10": -1.74, "rev-vdW-DF2": -1.89, "RPBE-D3": -1.71, "HSE06-D3": -1.47, "ωB97M-V": -1.63}, {"member": "N", "note": "1.0 per nm²; N bonded to the surface's N at 1.36 Å, with 2 Ga–N bonds of the slab opened, reaching below the outermost atoms; its class is unchecked against measurements", "r²SCAN+rVV10": -2.07, "rev-vdW-DF2": -2.24, "RPBE-D3": -1.96, "HSE06-D3": -2.08, "ωB97M-V": -1.89}, {"member": "O", "note": "1.0 per nm²; O bonded to the surface's Ga at 1.84 Å, with 1 Ga–N bond of the slab opened, reaching below the outermost atoms; its class is unchecked against measurements", "r²SCAN+rVV10": -2.92, "rev-vdW-DF2": -2.99, "RPBE-D3": -2.43, "HSE06-D3": -2.55, "ωB97M-V": -2.79}, {"member": "F", "note": "1.0 per nm²; F bonded to the surface's Ga at 2.01 Å, with 1 Ga–F bond of the slab opened; this state may have a partly filled band, so its energy may depend more than usual on the coverage; its class is unchecked against measurements; its own record has a doubt", "r²SCAN+rVV10": -2.89, "rev-vdW-DF2": -3.09, "RPBE-D3": -2.52, "HSE06-D3": -1.77}, {"member": "Cl", "note": "1.0 per nm²; Cl bonded to the surface's Ga at 2.45 Å, with 2 Ga–F bonds of the slab opened; this state may have a partly filled band, so its energy may depend more than usual on the coverage; its class is unchecked against measurements; its own record has a doubt", "r²SCAN+rVV10": -1.86, "rev-vdW-DF2": -1.88, "RPBE-D3": -1.51, "HSE06-D3": -0.96}], "agreement": {"margin": 0.05, "all methods": {"on_each_member's_sign": {"agree": 5, "disagree": 0}, "on_each_pair's_order": {"agree": 7, "disagree": 3}}, "rev-vdW-DF2 against r²SCAN+rVV10": {"on_each_member's_sign": {"agree": 5, "disagree": 0}, "on_each_pair's_order": {"agree": 8, "disagree": 0, "too_close_to_tell": 2}, "mean_difference": -0.122, "mean_absolute_difference_as_percent_of_the_mean_size": 5.3, "mean_absolute_difference_in_changes_between_members_as_percent_of_their_mean_size": 13.6}, "RPBE-D3 against r²SCAN+rVV10": {"on_each_member's_sign": {"agree": 5, "disagree": 0}, "on_each_pair's_order": {"agree": 8, "disagree": 1, "too_close_to_tell": 1}, "mean_difference": 0.27, "mean_absolute_difference_as_percent_of_the_mean_size": 11.8, "mean_absolute_difference_in_changes_between_members_as_percent_of_their_mean_size": 34.8}, "HSE06-D3 against r²SCAN+rVV10": {"on_each_member's_sign": {"agree": 5, "disagree": 0}, "on_each_pair's_order": {"agree": 7, "disagree": 2, "too_close_to_tell": 1}, "mean_difference": 0.53, "mean_absolute_difference_as_percent_of_the_mean_size": 23.3, "mean_absolute_difference_in_changes_between_members_as_percent_of_their_mean_size": 85.3}, "ωB97M-V against r²SCAN+rVV10": {"on_each_member's_sign": {"agree": 3, "disagree": 0}, "on_each_pair's_order": {"agree": 3, "disagree": 0}, "mean_difference": 0.14, "mean_absolute_difference_as_percent_of_the_mean_size": 6.2, "mean_absolute_difference_in_changes_between_members_as_percent_of_their_mean_size": 5.9}}}]}